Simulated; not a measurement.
{"formula": "YPt5Sb", "space_group": "P4/mmm", "property": "Bader charges", "method": {"name": "r²SCAN, with Bader's analysis of the density", "program": "our DFT code", "known_error": "In our tests on over 100 crystals, our DFT code's and VASP's mean charges of an element differed by 0.01 e in the median, and by about 0.3 e at most, in perchlorates, where our DFT code's match a calculation with all the electrons."}, "notes": ["A Bader charge is not an oxidation state: in a salt it's usually smaller, and in an alloy it also counts how the atoms share the space.", "Our own script averages the atoms' charges, and gives any maximum of the density on a bond between two like atoms of a non-metal or metalloid to those atoms.", "Electrons between the atoms, as in an electride, count as an atom's unless the density has a maximum there.", "The values leave out spin–orbit coupling."], "structure": {"cell": {"a": 4.105, "c": 7.527}, "sites": [["Y", "1a", 0, 0, 0], ["Pt", "1c", 0.5, 0.5, 0], ["Pt", "4i", 0, 0.5, 0.2722], ["Sb", "1d", 0.5, 0.5, 0.5]], "relaxed_in": "r²SCAN", "starting_structure": "a guess, made by putting other elements into another crystal's structure, and relaxing or resizing it with learned potentials"}, "values": {"mean_charges_e": {"Y": 1.82, "Pt": -0.55, "Sb": 0.93}, "mean_basin_volumes_Å3": {"Y": 12.1, "Pt": 19.7, "Sb": 16.2}}, "ground_state": {"method": "r²SCAN", "program": "our DFT code", "energy_above_hull_meV_per_atom": 0, "magnetic_order": "none"}, "run_times": {"this_property": ["Our DFT code, r²SCAN single point with Bader charges (7 atoms, 720 k-points): 23 s on 4 vCPUs (AMD EPYC)."]}}